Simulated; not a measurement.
{"film": "amorphous In–Ga–Zn oxide (In:Ga:Zn = 1:1:4)", "defect": "an added N₂ molecule", "series": "N₂ molecules in amorphous In–Ga–Zn oxide (In:Ga:Zn = 1:1:4), from site to site", "method": "Plane-wave PAW DFT in our DFT code, at the one k-point (¼, ¼, ¼) and at the film's own fixed lattice. r²SCAN found the structures, with the middle of a smooth cutoff at 330 eV in the searches and then at 540 eV. HSE06, DD-PBE0 and HISS are single points at those structures, at 510 eV. DD-PBE0 has 1/ε∞ = 0.272 of exact exchange, by the film's calculated ε∞, and HISS is a double range-separated hybrid. An even number of electrons was relaxed without spin, and then tested for a lower magnetic state in r²SCAN, but not in the hybrids. \"HSE06, relaxed\" is no single point, but has each structure converged again in HSE06. At each charge DFT relaxed starting structures about the site. Where a first round of those gave a form of the wanted sort, with an even number of electrons, a learned potential proposed more. The lowest form of that sort was taken, which needn't be the lowest in the cell. Where hops were searched, it then settled, step by step, into any lower minimum that it reaches with its charge kept, either over less than 0.2 eV or, if that minimum is no hop away, by a way no higher than its lowest hop. The film wasn't annealed about it. Only whole, neutral N₂ was searched. The first starts lay within about 3.5 Å of the chosen O, and were followed wherever they relaxed to. No dispersion correction was added, which would lower a molecule's energy in the film. Its turning and rattling are treated as harmonic vibrations, which is crude in a wide void. A formation energy counts from the free molecule at rest. The edges are from a 2×2×2 mesh through Γ. Electrons that spread over more than a quarter of the atoms are the band's, and give no value. Atoms' charges and spins, lengths and harmonic wavenumbers are r²SCAN's, the last with all but the defect's own atoms held. A free energy adds the ideal gases, those atoms' modes and an O₂'s spin states, less the chosen O's three modes for each O of the film that those atoms include or replace, and no other change in the film's vibrations or edges. To see whether the glass itself had relaxed, each of r²SCAN's forms was undone and relaxed, which can miss a gain. A form one hop away wasn't, and may include one. It's the end of a hop that was recorded, and others may end lower. In, Ga and Zn count as bonded to O, F or N within 2.65, 2.35 and 2.5 Å, and to Cl within 0.35 more. Two anions are bonded within 2.1 Å, or 2.3 with Cl. A metal's count of O leaves out an added O₂. Its bond to O is broken or made if it passes that length by 0.15 Å on both sides. Coordinates are in Å from the middle of the defect's anions, or from the O that has most of a lone hole, as are a form's distances to the chosen site and to other forms. The film's change leaves out any atom that is added or taken out, with its bonds.", "film's_making": "The film is modelled by 6 cubic, periodic and stoichiometric cells of 156 atoms, with no surface and no hydrogen of their own. A learned potential cooled each from a melt, at 10 K/ps from 1,900 to 700 K, at no pressure. 2 more of this film's cells were dropped for beginning to crystallise. r²SCAN relaxed the cells to zero pressure, though a cube keeps a shear stress of about 1 GPa, and aged them: it put a vacancy (neutral, and +2) or a proton at each O, or a hydride beside each metal atom, relaxed, undid that and relaxed again, and kept any form that was over 0.04 eV lower with no O–O or metal–metal bond. A wider search can still find lower ones. A sputtered or ALD film isn't made so, and its structure may differ.", "known_errors": "At 30 sites of ten such defects in three compositions, r²SCAN's search was repeated with up to twice the starts and other random shakes. Of their 55 forms, 51 kept their energy within 0.05 eV. The other four differed by 0.3 to 0.5 eV (20 to 35% of r²SCAN's mean gap), two each way, so a search can miss a lower form. In cells four times as large, relaxed again in r²SCAN at the lower cutoff and with no new search, 55 formation energies moved by 0.13 eV, and 39 levels by 0.12 (root mean squares; both about 9% of that gap). Those of charged added O, of two holes and of two trapped electrons moved by up to 0.5. At the same structures, 16 r²SCAN levels differed in VASP by 0.04 eV, and 47 formation energies by 0.08 (root mean squares; 3 and 6% of that gap).", "lab_check": "No energy or level of this defect in an amorphous film was compared with a measurement, so those and their trends with composition are unchecked.", "cell": {"atoms": "In12 Ga12 Zn48 O84", "side_Å": 12.52, "film's_density_g/cm³": 5.7}, "site": "cell 4, site 113, an O that was chosen beside its cell's widest void", "cell's_gap_eV": {"r²SCAN": 1.25, "HSE06": 2.41, "DD-PBE0": 3.32, "HISS": 3.31, "HSE06, relaxed": 2.46}, "charges": [{"charge": "0", "starting_structures": "27", "it_is": "an N₂ molecule", "bonds": ["N–N at 1.095 Å"], "its_anions": [{"atom": "N", "its_metals_(and_how_many_O_each_has)": "Zn at 2.34 Å (4 O)", "Bader_charge_e": -0.09}, {"atom": "N", "its_metals_(and_how_many_O_each_has)": "none", "Bader_charge_e": 0.01}], "from_the_chosen_site_Å": 2.52, "film's_change": {"furthest_move": "Zn by 0.63 Å", "move_over_0.5_Å": "1 Zn", "bonds_broken": "1 Zn–O", "bonds_made": "1 Zn–O"}, "atoms_within_3.5_Å_xyz": "N -0.24 -0.23 0.43; N 0.24 0.23 -0.43; O -0.31 -1.88 -1.76; Zn 1.12 -0.35 2.33; Zn -2.15 1.59 0.42; O 2.22 0.93 1.26; O -0.43 2.69 0.39; O -2.65 0.08 -0.76; O 1.87 -1.86 1.28; Ga 1.02 -1.03 -2.70; O 2.61 -0.97 -1.82; In 3.38 -0.60 0.11; In 1.64 2.95 0.70", "its_own_atoms'_wavenumbers_cm⁻¹": [2375, 248, 216, 185, 157, 98], "formation_energy_eV": {"r²SCAN": 0.98, "HSE06": 1.4, "DD-PBE0": 1.38, "HISS": 1.31, "HSE06, relaxed": 1.4}, "to_add_for_a_free_energy_eV": {"against": "1 bar of N₂", "100 °C": 0.59}}], "note_on_the_runs": "A run of rough relaxations has up to four, with the time of all and the steps of the longest.", "run_times": ["rough r²SCAN relaxations of a search, in our DFT code, 8 runs (156 to 158 atoms): 55 to 736 s each on 4 vCPUs (AMD EPYC).", "relaxations with a learned potential, and not DFT (158 atoms): 6 s on one shared H100.", "r²SCAN relaxation and single point, in our DFT code, 2 runs (156 to 158 atoms): 139 to 154 s each on 8 vCPUs (AMD EPYC).", "single points in HSE06, DD-PBE0, HISS, with the search for lower states, in our DFT code (158 atoms): 41 s on one H100.", "HSE06 relaxation and single point, in our DFT code (158 atoms): 24 s on one H100.", "r²SCAN force constants by finite differences, in our DFT code, 2 runs (156 to 158 atoms): 149 to 375 s each on 8 vCPUs (AMD EPYC).", "the molecule N₂ in each method, with its modes, in our DFT code (2 atoms): 216 s on 8 vCPUs (Intel Xeon).", "rough r²SCAN relaxations of a search, in our DFT code (156 atoms): 9 s on one H200.", "r²SCAN relaxation and single point, in our DFT code (156 atoms): 16 s on one H200.", "single points in HSE06, DD-PBE0, HISS, with the search for lower states, in our DFT code (156 atoms): 35 s on one H200.", "HSE06 relaxation and single point, in our DFT code (156 atoms): 25 s on one H200.", "single points in r²SCAN, HSE06, DD-PBE0, HISS, with the search for lower states, in our DFT code (156 atoms): 97 s on one H200.", "single points in HSE06, with the search for lower states, in our DFT code (156 atoms): 31 s on one H200."]}